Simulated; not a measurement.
{"formula": "CaZn2(AsO4)2", "space_group": "P-1", "property": "effective masses", "method": {"name": "r²SCAN without spin–orbit coupling or phonons, as the bare bands' conductivity masses, averaged over each edge's carriers at 300 K", "program": "The DFT code and BoltzTraP2 26.3.1", "known_error": "We have no test on bands as narrow as its holes', whose masses depend strongly on the functional, and whose real carriers often hop as small polarons, while in our tests the electrons' masses of 12 semiconductors were 8% off HSE06's."}, "notes": ["A carrier's mass is the harmonic mean over directions.", "The distance to the next band is the least at one k-point, among the states within 0.1 eV of the edge.", "Coordinates of k are in the reciprocal axes of the conventional cell.", "The remaining notes are on the crystal's structure and ground state.", "The gap in r²SCAN is typically 20 to 30% too narrow, by our tests."], "caution": "Some of these results are doubtful; see the notes after them.", "values": {"electron_mass_mₑ": 0.43, "electron_masses_by_direction_mₑ": {"at 30° from a": 0.4, "at 19° from c": 0.44, "at 19° from the normal to the ac plane": 0.46}, "electron_density_of_states_mass_mₑ": 0.43, "effective_density_of_conduction_states_at_300_K_per_cm3": 7e+18, "conduction_bottom_at": "Γ", "distance_to_the_next_conduction_band_eV": 1.82, "hole_mass_mₑ": 9.0, "hole_masses_by_direction_mₑ": {"at 16° from [011]": 5.2, "at 15° from [101]": 10, "at 20° from [110]": 22}, "hole_density_of_states_mass_mₑ": 9.5, "effective_density_of_valence_states_at_300_K_per_cm3": 7.3e+20, "valence_top_at": "near k = (0.42, 0.33, −0.4)", "distance_to_the_next_valence_band_eV": 0.01}, "structure": {"cell": {"a": 5.171, "b": 8.49, "c": 9.09, "alpha": 112.83, "beta": 101.92, "gamma": 95.42}, "sites": [["Ca", "2i", 0.2285, 0.2291, 0.0621], ["Zn", "2i", 0.1677, 0.4208, 0.7212], ["Zn", "2i", 0.3669, 0.1111, 0.4214], ["As", "2i", 0.1173, 0.7789, 0.6889], ["As", "2i", 0.313, 0.7061, 0.1679], ["O", "2i", 0.021, 0.4007, 0.2965], ["O", "2i", 0.0315, 0.9468, 0.8313], ["O", "2i", 0.0263, 0.3357, 0.8661], ["O", "2i", 0.0678, 0.2237, 0.4934], ["O", "2i", 0.3809, 0.7667, 0.025], ["O", "2i", 0.4353, 0.8747, 0.359], ["O", "2i", 0.4463, 0.5388, 0.1886], ["O", "2i", 0.4471, 0.7851, 0.697]], "relaxed_in": "r²SCAN", "starting_structure": "a guess, made by putting other elements into another crystal's structure, and relaxing or resizing it with learned potentials"}, "ground_state": {"method": "r²SCAN", "program": "dft", "energy_above_hull_meV_per_atom": 0, "magnetic_order": "none"}, "notes_on_the_results": {"notes": ["HSE06 puts the valence top at zone-boundary point k = (0.5, 0.5, −0.5), so the holes' masses may differ from these."]}, "run_times": {"this_property": ["r²SCAN single point with band energies, 6 runs (26 atoms, 45 k-points): from 10 s (bands at 1 k-point) to 37 s (bands at 311 k-points) on 16 vCPUs (AMD EPYC), summing to 2.8 min.", "BoltzTraP2, band interpolation and Boltzmann transport (26 atoms, 8 bands, 623 irreducible k-points): 16 s on 4 vCPUs (AMD EPYC).", "Together these used 46 vCPU-minutes."]}}